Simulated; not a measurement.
{"series": "Adsorption of H2 on rutile SnO₂(110)", "what_changes": "how the surface is ended", "about": "These values are gathered from the members' own records, and the series may have further members that aren't given here. A pair of members is compared in the methods that have both. The methods disagree on it if two put it in opposite orders, each by more than any stated margin, and it's otherwise too close to tell if one is within that margin. Signs are counted likewise. A percentage is null where the mean size is within the margin. Agreement between methods doesn't show that they're right.", "quantities": [{"quantity": "adsorption energy, in eV", "methods_and_checks": ["Plane-wave PAW DFT, with one adsorbate in a periodic slab's cell. A learned potential proposed the poses, r²SCAN+rVV10 relaxed the best, and the other functionals took its lowest structure, which they relaxed again on metals and left as it was elsewhere, so another form may be lower in them. Each value is for the lowest structure found in which the adsorbate stays whole, counted from the clean slab and the free adsorbate, and is negative for binding. A member that reacted in every start, or in effect in its lowest structure, is missing. Reactions weren't searched for and no barrier was calculated, so a member with no remark on a lower product may be only metastable too. Members can also differ in their cell, as each one's coverage shows, and unlike surfaces in their slab's thickness and in how fully they're ended."], "members": [{"member": "bare rutile SnO₂(110)", "note": "0.8 per nm²; no bond to the surface; the search also met a lower product of a reaction, at -1.33 eV in r²SCAN+rVV10", "r²SCAN+rVV10": -0.24, "rev-vdW-DF2": -0.17, "RPBE-D3": -0.13, "HSE06-D3": -0.24, "ωB97M-V": -0.26}, {"member": "fluorinated rutile SnO₂(110), with 4.7 terminal F and 4.7 bridging F per nm²", "note": "0.8 per nm²; no bond to the surface; its class is unchecked against measurements", "r²SCAN+rVV10": -0.08, "rev-vdW-DF2": -0.07, "RPBE-D3": -0.08, "HSE06-D3": -0.09, "ωB97M-V": -0.09}, {"member": "hydroxylated rutile SnO₂(110), with 4.7 terminal OH and 4.7 bridging OH per nm²", "note": "0.8 per nm²; no bond to the surface; its class is unchecked against measurements", "r²SCAN+rVV10": -0.07, "rev-vdW-DF2": -0.06, "RPBE-D3": -0.08, "HSE06-D3": -0.09, "ωB97M-V": -0.08}], "agreement": {"margin": 0.05, "all methods": {"on_each_member's_sign": {"agree": 3, "disagree": 0}, "on_each_pair's_order": {"agree": 0, "disagree": 0, "too_close_to_tell": 3}}, "rev-vdW-DF2 against r²SCAN+rVV10": {"on_each_member's_sign": {"agree": 3, "disagree": 0}, "on_each_pair's_order": {"agree": 2, "disagree": 0, "too_close_to_tell": 1}, "mean_difference": 0.03, "mean_absolute_difference_as_percent_of_the_mean_size": 23.1, "mean_absolute_difference_in_changes_between_members_as_percent_of_their_mean_size": 35.3}, "RPBE-D3 against r²SCAN+rVV10": {"on_each_member's_sign": {"agree": 3, "disagree": 0}, "on_each_pair's_order": {"agree": 0, "disagree": 0, "too_close_to_tell": 3}, "mean_difference": 0.0333, "mean_absolute_difference_as_percent_of_the_mean_size": 30.8, "mean_absolute_difference_in_changes_between_members_as_percent_of_their_mean_size": 70.6}, "HSE06-D3 against r²SCAN+rVV10": {"on_each_member's_sign": {"agree": 3, "disagree": 0}, "on_each_pair's_order": {"agree": 2, "disagree": 0, "too_close_to_tell": 1}, "mean_difference": -0.01, "mean_absolute_difference_as_percent_of_the_mean_size": 7.7, "mean_absolute_difference_in_changes_between_members_as_percent_of_their_mean_size": 11.8}, "ωB97M-V against r²SCAN+rVV10": {"on_each_member's_sign": {"agree": 3, "disagree": 0}, "on_each_pair's_order": {"agree": 2, "disagree": 0, "too_close_to_tell": 1}, "mean_difference": -0.0133, "mean_absolute_difference_as_percent_of_the_mean_size": 10.3, "mean_absolute_difference_in_changes_between_members_as_percent_of_their_mean_size": 5.9}}}]}